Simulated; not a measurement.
{"property": "nucleation of a metal on a surface: a small cluster, flat against heaped", "metal": "Ta", "atoms": 5, "substrate": "Al(111)", "series": ["Ta clusters on Al(111), by the number of atoms", "Clusters of 5 atoms on Al(111), by the metal", "Clusters of 5 Ta atoms, by the substrate"], "slab": "The slab was cut from the bulk crystal, and its lowest 32 atoms are held. Its cell has 64 atoms.", "method": "Plane-wave PAW DFT in our DFT code, with a dipole correction, a 3×3 k-mesh and 0.15 eV of Gaussian smearing, from which the energies are extrapolated to none. r²SCAN+rVV10 (cutoff 450 eV) chose the structures. RPBE (420 eV) and PBEsol (420 eV) relaxed those again wherever they give a value, with no wider search. Each of these has its own lattice constant. In our DFT code each final energy had a search for lower electronic states with collinear spins, which doesn't try every magnetic order. There is no spin–orbit, zero-point or thermal term, and no vibrations were calculated. The free atom is in each method's lowest state, which needn't be the real atom's.", "search": "The learned potentials PET-MAD-S v1.6.0 and PET-OMat-S v1.0.0 (with D3) relaxed 200 random, grown and altered starts, and any that split or came within 4.3 Å of its periodic image was dropped. r²SCAN+rVV10 at 450 eV on a 2×2 k-mesh shifted off Γ began to relax 14 of their low structures, and went on with 6, of which 3 had the full settings. A potential also chose some of the relaxations' steps, but every structure here ends on DFT's own forces (at most 0.06 eV/Å, or 0.08 in the other relaxed methods).", "definitions": "A cluster is heaped if an atom sits on top of others, or stands over 1.2 Å above one and clearly further from the slab, so an upright one counts. Any other is called flat, and can be tilted, puckered or even three-dimensional. Either may be a saddle. One under which a bond of the slab has parted counts apart, as reacted. Reactions, alloying and defects weren't searched for. But for their difference, the energies are of the lower of flat and heaped, and a positive binding is a gain.", "known_errors": "This method missed our own marks against measurements. In r²SCAN+rVV10, dimers' binding on metals had a median error of 47% (0.09 eV; always guessing the measured median gives 34%), too strong in 6 of 14, with the right sign in 10 of 11 changes over 0.1 eV. Lone atoms' binding, nearly all on metals, had a median error of 26% (0.53 eV; always guessing the measured median gives 15%), too strong in 21 of 26, with the right sign in 48 of 62 changes over 0.1 eV. Whether the flat cluster of six is the lower gave the observed wetting in 50 of 59 pairs, and wrongly said 'wets' in 9 and 'does not wet' in 0, while guessing that metals alone are wetted gets 50. No nitride, silica or passivated face was among these. A search of twice the effort from another seed, on 25 random pairs of this sort, ended over 0.1 eV lower for 8 of 129 structures and as much higher for 1 (by at most 1.2 eV, or 11% of that one's binding against free atoms). It found 6 forms that the first hadn't, and missed 3. With a denser mesh (and a metal one layer thicker) or a wider sheet, the binding per atom of 12 clusters of four against free atoms moved by at most 0.09 eV (2%). Heaped less flat moved by at most 0.11 eV (10% of its mean size), but for one case whose new search missed the lowest heap, by 2.0 eV.", "doubts": ["Some of these results are doubtful; see the notes after them."], "energies_eV": {"heaped less flat, for the whole cluster (positive if flat is lower)": {"r²SCAN+rVV10": 0.05, "PBEsol": 0.03}, "binding per atom, against lone adatoms": {"r²SCAN+rVV10": 1.99, "PBEsol": 1.94}, "binding of the last atom, against a lone adatom": {"r²SCAN+rVV10": 2.39, "PBEsol": 2.31}, "energy per atom over the bulk metal": {"r²SCAN+rVV10": 2.02, "PBEsol": 1.9}, "binding per atom, against free atoms": {"r²SCAN+rVV10": 6.28, "PBEsol": 7.03}}, "agreement_on_the_sign": {"heaped less flat, for the whole cluster (positive if flat is lower)": "too close to tell, as a value is within 0.05 eV of zero", "binding per atom, against lone adatoms": "all 2 methods agree"}, "changes_of_form": ["In RPBE the flat cluster reacted with the surface."], "reacted_over_the_lowest_intact_in_r²SCAN+rVV10_eV": -3.01, "structures_in_r²SCAN+rVV10": {"surface_cell_ang": [[11.28, 0.0], [5.64, 9.77]], "flat": {"shape": "planar", "raised_atoms": 0, "distances_between_neighbours_ang": [2.53, 2.56, 2.71, 2.71, 2.72, 2.78, 2.83], "each_atom's_nearest_in_the_slab_ang": ["Al 2.65, Al 2.76", "Al 2.61, Al 2.76, Al 2.78", "Al 2.62, Al 2.68, Al 2.69, Al 2.99", "Al 2.62, Al 2.73, Al 2.91", "Al 2.65, Al 2.65, Al 2.80, Al 2.87"], "heights_over_the_clean_slab's_highest_atom_but_H_ang": [2.13, 1.95, 1.9, 2.08, 2.01], "largest_move_of_a_slab_atom_but_H_ang": 0.85, "atoms'_Hirshfeld_moments_muB": [0.2, 0.4, 0.2, 0.5, 0.6], "moment_of_the_cell_muB": 2.1, "work_function_eV": 3.92, "binding_within_the_cluster_lifted_off_and_frozen_eV": 17.41, "binding_of_that_frozen_cluster_to_the_slab_eV": 14.01, "distance_to_its_periodic_image_ang": 6.5, "atoms_from_its_middle_ang": ["Ta -0.79 1.73 0.12", "Ta 1.76 0.81 -0.06", "Ta -2.80 0.21 -0.12", "Ta -0.40 -1.03 0.07", "Ta 2.23 -1.71 -0.01"], "nearest_slab_atoms_ang": ["Al 1.48 -0.56 -2.27", "Al -4.23 -0.49 -2.19", "Al -1.29 -0.27 -2.28", "Al 3.15 -2.97 -2.15", "Al 0.48 2.08 -2.18", "Al -2.54 2.12 -1.98", "Al 0.30 -2.96 -1.73", "Al 3.25 2.16 -1.95", "Al 4.25 -0.39 -1.43", "Al -2.51 -2.55 -1.23", "Al -1.04 4.39 -1.73"]}, "heaped": {"shape": "three-dimensional", "raised_atoms": 1, "distances_between_neighbours_ang": [2.54, 2.54, 2.7, 2.7, 2.71, 2.72, 2.76, 2.76, 3.1], "each_atom's_nearest_in_the_slab_ang": ["Al 2.57, Al 2.93, Al 2.94", "Al 2.56, Al 2.87, Al 2.88", "Al 4.30", "Al 2.58, Al 2.85, Al 2.86, Al 2.86", "Al 2.58, Al 2.84, Al 2.86, Al 2.86"], "heights_over_the_clean_slab's_highest_atom_but_H_ang": [1.88, 1.86, 3.88, 2.21, 2.21], "largest_move_of_a_slab_atom_but_H_ang": 0.77, "atoms'_Hirshfeld_moments_muB": [0.2, -0.1, 0.1, 0.1, 0.1], "moment_of_the_cell_muB": 0.4, "work_function_eV": 3.57, "binding_within_the_cluster_lifted_off_and_frozen_eV": 20.86, "binding_of_that_frozen_cluster_to_the_slab_eV": 10.51, "distance_to_its_periodic_image_ang": 6.9, "atoms_from_its_middle_ang": ["Ta 0.00 -1.55 -0.53", "Ta 0.01 1.55 -0.55", "Ta 0.00 0.01 1.48", "Ta 2.20 -0.01 -0.20", "Ta -2.20 -0.01 -0.20"], "nearest_slab_atoms_ang": ["Al 0.01 2.69 -2.85", "Al 0.00 -2.70 -2.82", "Al -1.29 0.04 -2.62", "Al 1.30 0.05 -2.62", "Al -2.67 -2.36 -1.73", "Al 2.67 -2.36 -1.74", "Al 2.65 2.40 -1.66", "Al -2.64 2.40 -1.68", "Al -4.19 0.06 -2.25", "Al 4.19 0.06 -2.25"]}, "reacted": {"shape": "three-dimensional", "distances_between_neighbours_ang": [2.69, 2.69, 2.73, 2.75, 2.78, 2.88, 3.0], "each_atom's_nearest_in_the_slab_ang": ["Al 2.65, Al 2.70, Al 2.76, Al 2.83, Al 2.95", "Al 2.67, Al 2.76, Al 2.79, Al 3.04", "Al 2.67, Al 2.70, Al 2.74, Al 2.75, Al 2.77, Al 2.80", "Al 2.72, Al 2.73, Al 2.77, Al 2.81", "Al 2.67, Al 2.76, Al 2.76, Al 2.80, Al 2.82, Al 2.85"], "heights_over_the_clean_slab's_highest_atom_but_H_ang": [1.34, 2.09, 1.4, 2.24, -0.07], "slab_bonds_parted": {"Al–Al": 28}, "largest_move_of_a_slab_atom_but_H_ang": 2.72, "atoms'_Hirshfeld_moments_muB": [0.0, 0.0, 0.0, 0.0, 0.0], "moment_of_the_cell_muB": 0.0, "work_function_eV": 4.11, "distance_to_its_periodic_image_ang": 7.2, "atoms_from_its_middle_ang": ["Ta -1.57 -1.38 -0.06", "Ta -0.10 0.99 0.69", "Ta 2.48 0.65 0.00", "Ta 0.96 -1.53 0.84", "Ta -1.77 1.27 -1.47"], "nearest_slab_atoms_ang": ["Al 0.17 -2.91 -1.36", "Al 3.96 2.64 -0.96", "Al 0.49 -0.31 -1.56", "Al -3.04 0.86 -3.79", "Al -3.84 -0.55 -1.26", "Al 4.82 -0.02 -1.24", "Al 2.81 -1.80 -1.20", "Al 0.83 2.30 -1.55", "Al 1.91 3.26 0.74", "Al -0.80 3.64 0.20", "Al 2.19 -3.98 0.25", "Al -2.84 3.87 -1.44", "Al -1.65 -1.47 -2.89", "Al -0.16 0.88 -3.80", "Al -4.56 1.88 -1.52", "Al 2.71 0.86 -2.93", "Al -2.00 -4.30 -0.07", "Al -1.42 3.26 -3.63", "Al -4.03 -3.14 -1.37"]}}, "lone_adatom": {"binding_against_the_free_atom_eV": {"r²SCAN+rVV10": 4.3, "RPBE": 4.02, "PBEsol": 5.09}, "in_r²SCAN+rVV10": {"each_atom's_nearest_in_the_slab_ang": ["Al 2.52, Al 2.52, Al 2.69, Al 2.83"], "heights_over_the_clean_slab's_highest_atom_but_H_ang": [1.78], "largest_move_of_a_slab_atom_but_H_ang": 0.39, "atoms'_Hirshfeld_moments_muB": [0.9], "moment_of_the_cell_muB": 1.0, "work_function_eV": 3.74}}, "free_atom's_unpaired_electrons": {"r²SCAN+rVV10": 3.0, "RPBE": 3.0, "PBEsol": 3.0, "r²SCAN+rVV10 in VASP": 3.0}, "bulk_metal_cohesive_energy_eV": {"r²SCAN+rVV10": 8.31, "RPBE": 7.48, "PBEsol": 8.93}, "clean_slab_in_r²SCAN+rVV10": {"work_function_eV": 4.14}, "other_runs": "Those of the lone adatom, the clean slab and the other references are in this pair's record of two atoms, and each smaller cluster's in its own.", "notes_on_the_results": {"doubts": ["With 5 Ta a learned potential gave a lower structure that came too near its periodic image, such as an endless chain, so a larger cell may hold a lower and longer shape.", "With 4 and 5 Ta a reacted structure lies lower in r²SCAN+rVV10, so the intact ones that the energies use are only metastable."]}, "run_times": ["search for a cluster's structures on the learned potential PET-MAD-S v1.6.0 (69 atoms): 527 s on 8 vCPUs (AMD EPYC).", "search for a cluster's structures on the learned potential PET-OMat-S v1.0.0 (69 atoms): 280 s on 8 vCPUs (Intel Xeon).", "r²SCAN+rVV10 points of a first look at a cluster (first steps chosen on PET-MAD-S v1.6.0, corrected to them), in our DFT code, 8 runs (69 atoms): 70 to 124 s each on 8 vCPUs (AMD EPYC 9755, Intel Xeon).", "r²SCAN+rVV10 points of a first look at a cluster (first steps chosen on PET-OMat-S v1.0.0, corrected to them), in our DFT code, 6 runs (69 atoms): 52 to 113 s each on 8 vCPUs (AMD EPYC 9755, Intel Xeon).", "r²SCAN+rVV10 points that relax a cluster (first steps chosen on PET-MAD-S v1.6.0, corrected to them), in our DFT code (69 atoms): 164 s on 8 vCPUs (Intel Xeon).", "r²SCAN+rVV10 points that relax a cluster, with the search for lower states (first steps chosen on PET-MAD-S v1.6.0, corrected to them), in our DFT code, 2 runs (69 atoms): 323 to 2,532 s each on 16 vCPUs (Intel Xeon, Intel Xeon 6975P-C).", "r²SCAN+rVV10 points that relax a cluster, with the search for lower states (first steps chosen on PET-OMat-S v1.0.0, corrected to them), in our DFT code (69 atoms): 761 s on 16 vCPUs (AMD EPYC).", "RPBE points that relax a cluster, with the search for lower states (first steps chosen on PET-MAD-S v1.6.0, corrected to them), in our DFT code (69 atoms): 255 s on 16 vCPUs (AMD EPYC).", "PBEsol points that relax a cluster, with the search for lower states (first steps chosen on PET-MAD-S v1.6.0, corrected to them), in our DFT code (69 atoms): 218 s on 16 vCPUs (AMD EPYC).", "r²SCAN+rVV10 single points of a cluster lifted off its slab, with the search for lower states, in our DFT code, 2 runs (5 atoms): 183 to 286 s each on 8 vCPUs (Intel Xeon).", "RPBE points that relax a cluster, with the search for lower states (first steps chosen on PET-OMat-S v1.0.0, corrected to them), in our DFT code (69 atoms): 683 s on 16 vCPUs (Intel Xeon).", "PBEsol points that relax a cluster, with the search for lower states (first steps chosen on PET-OMat-S v1.0.0, corrected to them), in our DFT code (69 atoms): 188 s on 16 vCPUs (AMD EPYC)."]}